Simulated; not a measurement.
{"formula": "Ca(AsF6)F", "space_group": "P-1", "property": "orbital make-up of the electronic states", "method": {"name": "r²SCAN, with Löwdin's projections of the states", "program": "our DFT code", "known_error": "In our tests on 61 crystals, our DFT code and VASP agreed within 0.05 eV on a centre and 1 point on a share nine times in ten, but another choice of orbitals often changes a share by 10 to 60% of itself, and typically moves a centre by 0.1 eV, or by 0.3 for an early metal's d and 0.7 for a metal's p."}, "notes": ["Our DFT code projects the states on free atoms' orbitals, made orthogonal by Löwdin's method, and our own script averages over energy, so counts and shares are approximate.", "A shell's centre is the mean energy of the middle 80% of its filled states, over all its element's atoms, and its marks are the means around their 10% and 90% points. Its count includes its share of the bonds, so a formally empty shell has one too.", "What a shell has below the lowest energy that is counted, as in the 2s bands of N, O and F, is left out, so its count can be short.", "Energies are from the valence-band top, and states are counted down to −12 eV, or −17 for As 4s. A shell may have gaps between its marks, so its centre is a mean and needn't be a level. Weight in a distant band can pull a mark far out, and the centre too.", "The shares of the highest filled and the lowest empty state are means over any states that are degenerate with them. Those within 0.3 eV can differ, since a flatter band nearby can outweigh that state.", "The rest of the states lies in shells that aren't named, such as most elements' outer s, or in no orbital, as between the atoms. Most metals' empty p shells aren't projected on, so their neighbours' counts and shares take in part of that weight.", "The empty d shell of Ca is projected on for the shares, and not for the counts.", "The d shell of Ca is wide enough to take in part of the neighbours' states, so its weight in the filled states can be too high.", "The remaining notes are on the crystal's structure and ground state.", "The gap of a halide in r²SCAN is typically 25 to 35% too narrow, by our tests."], "values": {"filled_shells": {"As 4s": {"electrons_per_atom": 0.6, "centre_eV": -9.13, "lower_mark_eV": -9.2, "upper_mark_eV": -9.1}, "As 4p": {"electrons_per_atom": 0.9, "centre_eV": -5.4, "lower_mark_eV": -5.7, "upper_mark_eV": -4.4}, "F 2p": {"electrons_per_atom": 5.6, "centre_eV": -2.18, "lower_mark_eV": -5.1, "upper_mark_eV": -0.5}}, "shares_within_0.3_eV_of_the_valence_band_top_percent": {"F 2p": 97, "Ca 3d": 2, "the rest": 1}, "shares_within_0.3_eV_of_the_conduction_band_bottom_percent": {"As 4s": 41, "F 2p": 33, "Ca 3d": 2, "the rest": 24}, "shares_of_the_highest_filled_state_percent": {"F 2p": 99, "the rest": 1}, "shares_of_the_lowest_empty_state_percent": {"As 4s": 38, "F 2p": 30, "Ca 3d": 2, "the rest": 30}}, "structure": {"cell": {"a": 4.507, "b": 7.399, "c": 7.159, "alpha": 75.01, "beta": 85.72, "gamma": 78.1}, "sites": [["Ca", "2i", 0.2203, 0.1572, 0.3344], ["As", "2i", 0.3224, 0.3141, 0.8113], ["F", "2i", 0.057, 0.1927, 0.9435], ["F", "2i", 0.0772, 0.5324, 0.8036], ["F", "2i", 0.1729, 0.3059, 0.5955], ["F", "2i", 0.2663, 0.9025, 0.593], ["F", "2i", 0.4119, 0.5635, 0.3111], ["F", "2i", 0.4314, 0.9023, 0.1898], ["F", "2i", 0.4622, 0.3114, 0.0337]], "relaxed_in": "r²SCAN", "starting_structure": "a guess, made by putting other elements into another crystal's structure, and relaxing or resizing it with learned potentials"}, "ground_state": {"method": "r²SCAN", "program": "our DFT code", "energy_above_hull_meV_per_atom": 4, "magnetic_order": "none"}, "run_times": {"this_property": ["Our DFT code, r²SCAN single point with density of states, 2 runs (18 atoms, 96 k-points, 832-point k-mesh for the density of states): 40 to 46 s each on 16 vCPUs (AMD EPYC).", "Of these, the runs added for the analysis of the shells (methods run: r²SCAN) used 12 vCPU-minutes.", "Of these, the runs added for the analysis of the band edges (methods run: r²SCAN) used 11 vCPU-minutes.", "A calculation may also rest on runs that weren't added for it."]}}